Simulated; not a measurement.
{"reaction": "Pt(MeCp)(CH3)3 + NH2 → Pt(cyclo[C(CH2)CHCHCHCH])(CH3)3 + NH3", "what": "Abstraction in the gas: NH2 takes H from C.", "abbreviations": {"MeCp": "methylcyclopentadienyl, C6H7"}, "about": "One reaction of two uncharged molecules in the gas. The first is a precursor for atomic layer or chemical vapour deposition, a fragment of one or the product of its earlier exchanges, and the other a co-reactant, etchant, by-product or radical that it may meet. Such reactions run where doses overlap, and are only analogues of those on a surface. The reaction was listed by rule, so the same pair may react faster in another way, and its molecules may never have been made. Each is taken as a monomer, though some, such as BH3 and many of Al's, dimerise. Formulas show which atoms are joined, and no multiple bonds.", "method": {"program": "PySCF 2.15.1, in Gaussian basis sets with density fitting. Elements beyond Kr have scalar-relativistic core potentials, and lighter ones no relativity.", "search": "The learned potential OrbMol-v2 searched each molecule's shapes, conformers and spins. It sought the path from random guesses with the bonds half made, and by drawing the free molecules together, and followed each saddle down on both sides. Isomers of one complex are taken to interconvert freely.", "structures": "The lowest few forms of each molecule and the lowest path's saddles were relaxed in ωB97X-D3(BJ), in def2-TZVP with def2-SVP on C and H. So were that path's intermediates, and the reactants' complex and the deepest one where the potential binds them by over 34 kJ/mol, in one whole spin. That functional also gave the harmonic vibrations (by finite differences), the dipoles, the Mayer bond orders and the Hirshfeld charges, whose free atoms are spherical, spin-restricted Hartree–Fock ones.", "energies": "Single points on those structures in def2-TZVPD, with no counterpoise correction. ωB97M-V is the main method, and each molecule has the spin that is lowest in it. Open shells are unrestricted, and so is a singlet saddle, pair's complex or molecule with a partly filled d shell, where ωB97X-D3(BJ) finds that lower. Those states were tested for stability only in that functional, from which the others start. The d⁰ molecules of Cr, Ru and Os were tested too, unless a doubt says otherwise, but are taken as open shells only where all four functionals prefer that by 8 kJ/mol or more, since exact exchange favours it. Other singlet molecules are restricted and untested. r²SCAN has no exact exchange, and usually puts barriers too low. Spin–orbit coupling is left out, but for the levels of free O, OH and halogen atoms, which are from separate first-order PBE0 runs in our DFT code.", "thermal_terms": "Ideal gases at 1 bar, of rigid rotors with unscaled harmonic vibrations, each in one conformer. The entropy of modes under about 100 cm⁻¹ is damped by Grimme's formula. All the methods share these terms.", "rates": "Transition-state theory from the free reactants over each saddle, with Eckart's tunnelling. That is in series with their meeting, as hard spheres 5 Å across, and with the products' parting, by detailed balance with such a meeting (or for a single product, with its falling apart at kT/h). They're forward rates, in the limit of high pressure, with any complex in a steady state. An error of 10 kJ/mol changes one eightfold at 300 °C. The shared entropies' error can be tenfold too, and isn't in the spread."}, "known_errors": ["Against measurements on small molecules, ωB97M-V missed three of our five marks. Its reaction enthalpies are off by 7 kJ/mol on average (8%) in 27 cases with no transition metal, which passed, and by 20 (24%) in 14 with one, which missed. Its 16 rates of abstraction are off threefold on average, which passed. Its 12 other rates are off twentyfold, and their changes between like cases by 106%, which missed. The worst are its only two of transition metals: Ti(NMe2)4 with NH3 is ten million times too slow, for no known reason, and Fe(CO)4 with H2, which changes spin, 20,000 times too fast. Its 20 activation energies are off by 7 kJ/mol (42%), which missed. In that order CCSD(T), which lacks that Ti case, is off by 6%, 16%, elevenfold, eightfold and 21%. Four more cases have no calculated rate. Nearly all the rates are of silanes and germanes, and none is of Mo, W, Ru, Rh or Ir, nor of an exchange between centres, a silylation, an addition to an oxo or a transfer of O.", "In 47 random cases with a rate, most of them small, a separate search from other random starts gave one over ten times higher in 1 (2%), by 300,000 times, and over ten times lower in 2.", "DFT refines only the potential's lowest saddle for a stage, unless that fails. "], "molecules": {"Pt(MeCp)(CH3)3": {"spin": "singlet", "reacting_bonds": ["C–H 1.10 Å, order 0.95"], "charges_e": ["Pt +0.49", "C -0.11"], "dipole_D": 1.75, "symmetry_number": 1}, "NH2": {"spin": "doublet", "dipole_D": 1.95, "symmetry_number": 2}, "Pt(cyclo[C(CH2)CHCHCHCH])(CH3)3": {"spin": "doublet", "charges_e": ["Pt +0.49"], "dipole_D": 1.18, "symmetry_number": 1}, "NH3": {"spin": "singlet", "reacting_bonds": ["N–H 1.01 Å, order 1.00"], "charges_e": ["N -0.33"], "dipole_D": 1.7, "symmetry_number": 3}}, "reaction_enthalpy_at_298_K_kJ_mol": {"ωB97M-V": -60.1, "PW6B95-D3(BJ)": -67.2, "PBE0-D3(BJ)": -64.9, "r²SCAN-D4": -69.3, "range": "9.2 kJ/mol, 14% of their mean size", "signs": "agree"}, "of_which_zero_point_kJ_mol": 4.5, "reaction_entropy_at_298_K_J_mol_K": -0.5, "ωB97M-V_reaction_free_energy_at_1_bar_kJ_mol": {"100 °C": -60.3, "200 °C": -61.0, "300 °C": -61.8, "400 °C": -62.7}, "paths": [{"whole_spin": "doublet", "tries": 224, "path": "The lowest found. A lower one may exist.", "stages": [{"saddle_between": "the reactants' complex and the products' complex, by descents on the potential, whose saddle is like this one", "imaginary_mode_cm-1": "1784i", "enthalpy_over_the_free_reactants_at_298_K_kJ_mol": {"ωB97M-V": 28.1, "PW6B95-D3(BJ)": 16.8, "PBE0-D3(BJ)": 9.3, "r²SCAN-D4": 0.7, "range": "27.4 kJ/mol, 200% of their mean size", "signs": "too near zero to tell"}, "of_which_zero_point_kJ_mol": -2.7, "entropy_at_298_K_J_mol_K": -134.3, "parting": ["C–H 1.28 Å, order 0.60"], "forming": ["N–H 1.32 Å, order 0.47"], "charge_on_the_first_reactants_atoms_e": 0.06, "spin_on_them": 0.44, "structure_Å": "Pt 0.00 0.00 0.00; C 0.13 -0.60 -1.95; H 0.33 -1.68 -1.99; H -0.83 -0.40 -2.46; H 0.92 -0.07 -2.50; C 2.00 -0.42 0.10; H 2.14 -1.50 0.22; H 2.45 0.10 0.96; H 2.54 -0.10 -0.81; C 0.57 1.85 -0.67; H 0.84 2.47 0.20; H -0.28 2.32 -1.19; H 1.42 1.81 -1.36; C -1.88 2.21 1.76; H -2.78 2.28 2.67; H -2.29 2.75 0.90; H -1.05 2.75 2.22; C -1.61 0.78 1.51; C -0.68 -0.04 2.22; H -0.05 0.29 3.04; C -0.78 -1.38 1.70; H -0.21 -2.24 2.05; C -1.75 -1.38 0.66; H -2.05 -2.24 0.07; C -2.26 -0.04 0.52; H -3.03 0.29 -0.17; N -3.83 2.22 3.48; H -4.50 2.75 2.92; H -4.08 1.24 3.31"}], "lowest_complexes_found": [{"what": "the reactants' complex", "enthalpy_over_the_free_reactants_at_298_K_kJ_mol": {"ωB97M-V": -11.5, "PW6B95-D3(BJ)": -11.2, "PBE0-D3(BJ)": -11.1, "r²SCAN-D4": -10.2, "range": "1.3 kJ/mol, 12% of their mean size", "signs": "agree"}, "entropy_at_298_K_J_mol_K": -118.7, "parting": ["C–H 1.10 Å, order 0.96"], "forming": ["N–H 2.72 Å, order 0.00"], "charge_on_the_first_reactants_atoms_e": 0.0, "spin_on_them": 0.02}]}], "rates": {"°C": [100, 200, 300, 400], "log10_rate_constant_cm3_per_molecule_and_s": {"ωB97M-V": [-16.5, -16.0, -15.5, -15.2], "PW6B95-D3(BJ)": [-15.1, -14.8, -14.5, -14.3], "PBE0-D3(BJ)": [-14.2, -14.1, -13.9, -13.8], "r²SCAN-D4": [-13.4, -13.4, -13.3, -13.3], "range": [3.1, 2.6, 2.2, 1.9]}, "ωB97M-V_log10_chance_per_collision": [-7.3, -6.8, -6.4, -6.1], "ωB97M-V_limited_at_300_°C_by": "a saddle", "ωB97M-V_tunnelling_factor_at_the_highest_saddle": [8.2, 3.6, 2.4, 1.9]}, "run_times": ["search over shapes, conformers and spins, with the learned potential OrbMol-v2, 2 runs (25 to 26 atoms): 103 to 144 s each on 16 vCPUs (AMD EPYC, Intel Xeon).", "ωB97X-D3(BJ) relaxations and vibrations, and single points in four functionals, in PySCF, 2 runs (25 to 26 atoms): 2,424 to 5,973 s each on 8 vCPUs (AMD EPYC, Intel Xeon).", "search over shapes, conformers and spins, with the learned potential OrbMol-v2, 2 runs (3 to 4 atoms): 9 to 12 s each on 4 vCPUs (AMD EPYC).", "ωB97X-D3(BJ) relaxations and vibrations, and single points in four functionals, in PySCF, 2 runs (3 to 4 atoms): 12 to 16 s each on 4 vCPUs (AMD EPYC).", "search for a reaction's path, with the learned potential OrbMol-v2, 2 runs (29 atoms): 1,324 to 1,337 s each on 16 vCPUs (AMD EPYC).", "ωB97X-D3(BJ) saddle search and vibrations, and single points in four functionals, in PySCF (29 atoms): 5,951 s on 8 vCPUs (Intel Xeon).", "ωB97X-D3(BJ) relaxation of a complex, its vibrations, and single points in four functionals, in PySCF (29 atoms): 11,962 s on 8 vCPUs (AMD EPYC)."]}